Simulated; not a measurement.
{"series": "Selective deposition: Hf(MeCp)₂Me₂ [dimethylbis(methylcyclopentadienyl)hafnium] on a layer of AcOH [acetic acid] on each surface", "what_changes": "the surface", "about": "These values are gathered from the members' own records, and the series may have further members that aren't given here. A pair of members is compared in the methods that have both. The methods disagree on it if two put it in opposite orders, each by more than any stated margin, and it's otherwise too close to tell if one is within that margin. Signs are counted likewise. A percentage is null where the mean size is within the margin. Agreement between methods doesn't show that they're right.", "quantities": [{"quantity": "the whole precursor's adsorption energy on the full layer, in eV", "methods_and_checks": ["Plane-wave PAW DFT on slabs in the DFT code. Learned potentials proposed the structures, r²SCAN+rVV10 converged them, and any other method is a single point on those. Energies have no zero-point terms. Each member has the fastest of its searched reactions, by transition-state theory at 250 °C and 10 Pa, so the sort can change along the series. A product can fall back until its by-product leaves, or until a further step uses it up, which is assumed to take a second. An H atom that splits off an arriving molecule on a metal is assumed not to return. The layer is one packing in a small periodic cell, on an ideal slab, and a missing molecule repeats in every cell. A real layer has a range of gaps, and boundaries and dirt, and can spread aside to make room. A co-reactant can also change it, as by hydrolysing a silane's remaining ligands. So these numbers don't say whether a real film grows. No barrier in a layer has been checked against a measurement. Forty cases on layers were searched again, from another seed and with twice the effort. In r²SCAN+rVV10, 76 bound states moved by 0.06 eV on average (5% of the binding), and three were lower by 0.2 to 0.9 eV. 126 reactions' tops moved by 0.15 eV (13% of their mean distance from the gas's level): 12 were lower by 0.2 to 1.3 eV, and 14 higher by 0.2 to 1.0. So the fastest rate at 250 °C moved over a hundredfold on 17 of 75 faces. Both searches share their potentials and their rules for sites, and can miss the same path. These are calculated steps on ideal slabs, and no forecast of whether or where a film grows, even where the methods agree. A rule that we built on such steps called 22 of 50 published cases of selective deposition rightly (44%), where always saying “no selectivity” gets 25."], "members": [{"member": "amorphous HfO₂ with 6.7 OH per nm²", "r²SCAN+rVV10": -0.84, "rev-vdW-DF2": -0.74, "optB88-vdW": -1.09, "HSE06-D3(BJ)": -0.87, "ωB97M-V": -1.0}, {"member": "amorphous Si₃N₄ with 4.3 NH₂ and 4.3 NH per nm²", "r²SCAN+rVV10": -0.93, "rev-vdW-DF2": -0.83, "optB88-vdW": -1.21, "HSE06-D3(BJ)": -0.99, "ωB97M-V": -1.07}, {"member": "bare W(110)", "r²SCAN+rVV10": -0.48, "rev-vdW-DF2": -0.4, "optB88-vdW": -0.62}]}, {"quantity": "the energy of the fastest reaction's top on the full layer, from the reactants, in eV", "methods_and_checks": ["Plane-wave PAW DFT on slabs in the DFT code. Learned potentials proposed the structures, r²SCAN+rVV10 converged them, and any other method is a single point on those. Energies have no zero-point terms. Each member has the fastest of its searched reactions, by transition-state theory at 250 °C and 10 Pa, so the sort can change along the series. A product can fall back until its by-product leaves, or until a further step uses it up, which is assumed to take a second. An H atom that splits off an arriving molecule on a metal is assumed not to return. The layer is one packing in a small periodic cell, on an ideal slab, and a missing molecule repeats in every cell. A real layer has a range of gaps, and boundaries and dirt, and can spread aside to make room. A co-reactant can also change it, as by hydrolysing a silane's remaining ligands. So these numbers don't say whether a real film grows. No barrier in a layer has been checked against a measurement. Forty cases on layers were searched again, from another seed and with twice the effort. In r²SCAN+rVV10, 76 bound states moved by 0.06 eV on average (5% of the binding), and three were lower by 0.2 to 0.9 eV. 126 reactions' tops moved by 0.15 eV (13% of their mean distance from the gas's level): 12 were lower by 0.2 to 1.3 eV, and 14 higher by 0.2 to 1.0. So the fastest rate at 250 °C moved over a hundredfold on 17 of 75 faces. Both searches share their potentials and their rules for sites, and can miss the same path. These are calculated steps on ideal slabs, and no forecast of whether or where a film grows, even where the methods agree. A rule that we built on such steps called 22 of 50 published cases of selective deposition rightly (44%), where always saying “no selectivity” gets 25."], "members": [{"member": "amorphous HfO₂ with 6.7 OH per nm²", "note": "[C₂H₃O₂]* + Hf(MeCp)₂Me₂ → Me* + [C₂H₃O₂]Hf(MeCp)₂Me*, where the inhibitor's group is in square brackets. Its top is a constrained structure, and no saddle. Somewhere on its path other bonds changed too, or an inhibitor was pushed up.", "r²SCAN+rVV10": 1.22, "rev-vdW-DF2": 1.39, "optB88-vdW": 1.0, "HSE06-D3(BJ)": 1.26, "ωB97M-V": 1.0}, {"member": "amorphous Si₃N₄ with 4.3 NH₂ and 4.3 NH per nm²", "note": "N–H* + Hf(MeCp)₂Me₂ → N–Hf(MeCp)₂Me* + CH₄.", "r²SCAN+rVV10": 1.63, "rev-vdW-DF2": 1.87, "optB88-vdW": 1.52, "HSE06-D3(BJ)": 1.79, "ωB97M-V": 1.54}, {"member": "bare W(110)", "note": "Hf(MeCp)₂Me₂ → C₁₄H₁₉Hf* + H*, by C–H scission. Its top is a constrained structure, and no saddle. Somewhere on its path inhibitors have moved across the face, with no barrier calculated for that.", "r²SCAN+rVV10": 4.39, "rev-vdW-DF2": 4.7, "optB88-vdW": 4.48}]}, {"quantity": "the whole precursor's adsorption energy on the layer with one molecule missing, in eV", "methods_and_checks": ["Plane-wave PAW DFT on slabs in the DFT code. Learned potentials proposed the structures, r²SCAN+rVV10 converged them, and any other method is a single point on those. Energies have no zero-point terms. Each member has the fastest of its searched reactions, by transition-state theory at 250 °C and 10 Pa, so the sort can change along the series. A product can fall back until its by-product leaves, or until a further step uses it up, which is assumed to take a second. An H atom that splits off an arriving molecule on a metal is assumed not to return. The layer is one packing in a small periodic cell, on an ideal slab, and a missing molecule repeats in every cell. A real layer has a range of gaps, and boundaries and dirt, and can spread aside to make room. A co-reactant can also change it, as by hydrolysing a silane's remaining ligands. So these numbers don't say whether a real film grows. No barrier in a layer has been checked against a measurement. Forty cases on layers were searched again, from another seed and with twice the effort. In r²SCAN+rVV10, 76 bound states moved by 0.06 eV on average (5% of the binding), and three were lower by 0.2 to 0.9 eV. 126 reactions' tops moved by 0.15 eV (13% of their mean distance from the gas's level): 12 were lower by 0.2 to 1.3 eV, and 14 higher by 0.2 to 1.0. So the fastest rate at 250 °C moved over a hundredfold on 17 of 75 faces. Both searches share their potentials and their rules for sites, and can miss the same path. These are calculated steps on ideal slabs, and no forecast of whether or where a film grows, even where the methods agree. A rule that we built on such steps called 22 of 50 published cases of selective deposition rightly (44%), where always saying “no selectivity” gets 25."], "members": [{"member": "amorphous HfO₂ with 6.7 OH per nm²", "r²SCAN+rVV10": -0.8, "rev-vdW-DF2": -0.69, "optB88-vdW": -1.04, "HSE06-D3(BJ)": -0.83, "ωB97M-V": -0.95}, {"member": "amorphous Si₃N₄ with 4.3 NH₂ and 4.3 NH per nm²", "r²SCAN+rVV10": -0.98, "rev-vdW-DF2": -0.84, "optB88-vdW": -1.24, "HSE06-D3(BJ)": -0.98, "ωB97M-V": -1.13}, {"member": "bare W(110)", "r²SCAN+rVV10": -0.46, "rev-vdW-DF2": -0.39, "optB88-vdW": -0.61}]}, {"quantity": "the energy of the fastest reaction's top on the layer with one molecule missing, from the reactants, in eV", "methods_and_checks": ["Plane-wave PAW DFT on slabs in the DFT code. Learned potentials proposed the structures, r²SCAN+rVV10 converged them, and any other method is a single point on those. Energies have no zero-point terms. Each member has the fastest of its searched reactions, by transition-state theory at 250 °C and 10 Pa, so the sort can change along the series. A product can fall back until its by-product leaves, or until a further step uses it up, which is assumed to take a second. An H atom that splits off an arriving molecule on a metal is assumed not to return. The layer is one packing in a small periodic cell, on an ideal slab, and a missing molecule repeats in every cell. A real layer has a range of gaps, and boundaries and dirt, and can spread aside to make room. A co-reactant can also change it, as by hydrolysing a silane's remaining ligands. So these numbers don't say whether a real film grows. No barrier in a layer has been checked against a measurement. Forty cases on layers were searched again, from another seed and with twice the effort. In r²SCAN+rVV10, 76 bound states moved by 0.06 eV on average (5% of the binding), and three were lower by 0.2 to 0.9 eV. 126 reactions' tops moved by 0.15 eV (13% of their mean distance from the gas's level): 12 were lower by 0.2 to 1.3 eV, and 14 higher by 0.2 to 1.0. So the fastest rate at 250 °C moved over a hundredfold on 17 of 75 faces. Both searches share their potentials and their rules for sites, and can miss the same path. These are calculated steps on ideal slabs, and no forecast of whether or where a film grows, even where the methods agree. A rule that we built on such steps called 22 of 50 published cases of selective deposition rightly (44%), where always saying “no selectivity” gets 25."], "members": [{"member": "amorphous HfO₂ with 6.7 OH per nm²", "note": "O–H* + Hf(MeCp)₂Me₂ → O–Hf(MeCp)₂Me* + CH₄. Somewhere on its path other bonds changed too, or an inhibitor was pushed up.", "r²SCAN+rVV10": 0.6, "rev-vdW-DF2": 0.73, "optB88-vdW": 0.33, "HSE06-D3(BJ)": 0.74, "ωB97M-V": 0.58}, {"member": "amorphous Si₃N₄ with 4.3 NH₂ and 4.3 NH per nm²", "note": "N–H* + Hf(MeCp)₂Me₂ → N–Hf(MeCp)₂Me* + CH₄.", "r²SCAN+rVV10": 0.92, "rev-vdW-DF2": 1.03, "optB88-vdW": 0.67, "HSE06-D3(BJ)": 0.95, "ωB97M-V": 0.88}, {"member": "bare W(110)", "note": "Hf(MeCp)₂Me₂ → C₁₄H₁₉Hf* + H*, by C–H scission. Its product has a HfC₁₄H₁₉ with no bond to the face or the layer. Whether that would stay wasn't calculated.", "r²SCAN+rVV10": 2.21, "rev-vdW-DF2": 2.36, "optB88-vdW": 2.11}]}]}